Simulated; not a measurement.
{"film": "RuSi", "about": "The clean faces of a conductor for atomic layer deposition.", "method": "Plane-wave PAW DFT, with no Hubbard U or spin–orbit coupling. rev-vdW-DF2 made the structures, and the other functionals are single points on those. Each energy had a search for lower electronic states, and is extrapolated to no smearing. optB88-vdW is close kin to rev-vdW-DF2, so their agreement shows little, and RPBE has no dispersion, which leaves layered and molecular crystals strained or unbound. Each slab is at least 12 Å thick, with the same ending on both sides and its middle held, and was shaken and relaxed in the face's smallest cell, so no larger reconstruction was searched. optB88-vdW and RPBE have spin on a slab only where rev-vdW-DF2 found a moment. Only up to nine faces with the smallest cells were tried, and none whose two sides can't be alike. Surface energies are at the middle of the range of chemical potentials, whose limits are where the film lies beside its neighbours among the solids that were calculated, by each functional's static energies. The indices are those of a cell with sides of 2.931, 2.931 and 2.931 Å.", "lab_check": "These surface energies and work functions haven't been checked against measurements.", "crystal_in_rev-vdW-DF2": {"space_group": "Pm-3m (221)", "cell_of_the_indices": {"a_Å": 2.931, "b_Å": 2.931, "c_Å": 2.931, "alpha": 90.0, "beta": 90.0, "gamma": 90.0}}, "Si-poor_and_rich_neighbours": {"rev-vdW-DF2": ["Ru", "Ru2Si3"], "r²SCAN+rVV10": ["Ru", "Ru2Si3"], "optB88-vdW": ["Ru4Si3", "Ru2Si3"], "RPBE": ["Ru", "Ru2Si3"]}, "faces": [{"face": "(110)", "outer_planes_as_cut_with_their_depths_in_Å": "RuSi 0.0; RuSi 2.1; RuSi 4.1; RuSi 6.2", "cell_in_Å²": 12.1, "surface_energy_in_J/m²": {"rev-vdW-DF2": 1.86, "r²SCAN+rVV10": 2.06, "optB88-vdW": 1.64, "RPBE": 1.39}, "work_function_in_eV": {"rev-vdW-DF2": 5.16, "r²SCAN+rVV10": 5.05, "optB88-vdW": 5.15, "RPBE": 4.8}, "largest_move_in_rev-vdW-DF2_in_Å": 0.1}, {"face": "(111), ending 1", "outer_planes_as_cut_with_their_depths_in_Å": "Si 0.0; Ru 0.8; Si 1.7; Ru 2.5", "cell_in_Å²": 14.9, "surface_energy_in_J/m²": {"rev-vdW-DF2": 2.09, "r²SCAN+rVV10": 2.34, "optB88-vdW": 1.89, "RPBE": 1.71}, "rev-vdW-DF2_at_the_Si-poor_and_rich_limits": [2.25, 1.94], "work_function_in_eV": {"rev-vdW-DF2": 5.1, "r²SCAN+rVV10": 5.12, "optB88-vdW": 5.1, "RPBE": 4.86}, "largest_move_in_rev-vdW-DF2_in_Å": 0.17}, {"face": "(211)", "outer_planes_as_cut_with_their_depths_in_Å": "RuSi 0.0; RuSi 1.2; RuSi 2.4; RuSi 3.6", "cell_in_Å²": 21.0, "surface_energy_in_J/m²": {"rev-vdW-DF2": 2.16, "r²SCAN+rVV10": 2.37, "optB88-vdW": 1.93, "RPBE": 1.71}, "work_function_in_eV": {"rev-vdW-DF2": 4.83, "r²SCAN+rVV10": 4.69, "optB88-vdW": 4.84, "RPBE": 4.47}, "largest_move_in_rev-vdW-DF2_in_Å": 0.21}, {"face": "(210), ending 1", "outer_planes_as_cut_with_their_depths_in_Å": "Si 0.0; Ru 0.7; Si 1.3; Ru 2.0", "cell_in_Å²": 19.2, "surface_energy_in_J/m²": {"rev-vdW-DF2": 2.32, "r²SCAN+rVV10": 2.55, "optB88-vdW": 2.12, "RPBE": 1.93}, "rev-vdW-DF2_at_the_Si-poor_and_rich_limits": [2.44, 2.2], "work_function_in_eV": {"rev-vdW-DF2": 4.77, "r²SCAN+rVV10": 4.7, "optB88-vdW": 4.78, "RPBE": 4.49}, "largest_move_in_rev-vdW-DF2_in_Å": 0.21}, {"face": "(111), ending 2", "outer_planes_as_cut_with_their_depths_in_Å": "Ru 0.0; Si 0.8; Ru 1.7; Si 2.5", "cell_in_Å²": 14.9, "surface_energy_in_J/m²": {"rev-vdW-DF2": 2.41, "r²SCAN+rVV10": 2.63, "optB88-vdW": 2.12, "RPBE": 1.88}, "rev-vdW-DF2_at_the_Si-poor_and_rich_limits": [2.26, 2.56], "work_function_in_eV": {"rev-vdW-DF2": 4.73, "r²SCAN+rVV10": 4.54, "optB88-vdW": 4.74, "RPBE": 4.29}, "largest_move_in_rev-vdW-DF2_in_Å": 0.21}, {"face": "(210), ending 2", "outer_planes_as_cut_with_their_depths_in_Å": "Ru 0.0; Si 0.7; Ru 1.3; Si 2.0", "cell_in_Å²": 19.2, "surface_energy_in_J/m²": {"rev-vdW-DF2": 2.51, "r²SCAN+rVV10": 2.73, "optB88-vdW": 2.24, "RPBE": 1.97}, "rev-vdW-DF2_at_the_Si-poor_and_rich_limits": [2.4, 2.63], "work_function_in_eV": {"rev-vdW-DF2": 4.57, "r²SCAN+rVV10": 4.35, "optB88-vdW": 4.57, "RPBE": 4.14}, "largest_move_in_rev-vdW-DF2_in_Å": 0.2}, {"face": "(100), ending 1", "outer_planes_as_cut_with_their_depths_in_Å": "Si 0.0; Ru 1.5; Si 2.9; Ru 4.4", "cell_in_Å²": 8.6, "surface_energy_in_J/m²": {"rev-vdW-DF2": 3.03, "r²SCAN+rVV10": 3.43, "optB88-vdW": 2.84, "RPBE": 2.72}, "rev-vdW-DF2_at_the_Si-poor_and_rich_limits": [3.29, 2.76], "work_function_in_eV": {"rev-vdW-DF2": 5.49, "r²SCAN+rVV10": 5.51, "optB88-vdW": 5.5, "RPBE": 5.23}, "largest_move_in_rev-vdW-DF2_in_Å": 0.06}, {"face": "(100), ending 2", "outer_planes_as_cut_with_their_depths_in_Å": "Ru 0.0; Si 1.5; Ru 2.9; Si 4.4", "cell_in_Å²": 8.6, "surface_energy_in_J/m²": {"rev-vdW-DF2": 3.17, "r²SCAN+rVV10": 3.44, "optB88-vdW": 2.85, "RPBE": 2.58}, "rev-vdW-DF2_at_the_Si-poor_and_rich_limits": [2.91, 3.44], "work_function_in_eV": {"rev-vdW-DF2": 4.7, "r²SCAN+rVV10": 4.34, "optB88-vdW": 4.7, "RPBE": 4.16}, "largest_move_in_rev-vdW-DF2_in_Å": 0.15}], "lowest": {"rev-vdW-DF2": "(110)", "r²SCAN+rVV10": "(110)", "optB88-vdW": "(110)", "RPBE": "(110)"}, "lowest_slab_in_rev-vdW-DF2": {"cell": {"a_Å": 2.931, "b_Å": 4.145, "c_Å": 26.0, "alpha": 90.0, "beta": 90.0, "gamma": 90.0}, "fractional_positions": "Si 0.0013 0.0006 0.2279; Ru 0.5013 0.5006 0.2344; Si 0.9986 0.5003 0.3088; Ru 0.4938 0.0004 0.3128; Si 0.9981 0.0001 0.3900; Ru 0.5003 0.5002 0.3908; Si 0.0000 0.5000 0.4699; Ru 0.5000 0.0000 0.4699; Si 0.9990 0.0000 0.5498; Ru 0.4964 0.5001 0.5489; Si 0.9969 0.5002 0.6309; Ru 0.5023 0.0002 0.6269; Si 0.9933 0.0002 0.7118; Ru 0.4928 0.5002 0.7053"}, "run_times": ["rev-vdW-DF2 relaxation of a slab, 8 runs (11 to 24 atoms): 13 to 33 s each on 16 vCPUs (AMD EPYC).", "rev-vdW-DF2 single point, with a search for lower electronic states, 8 runs (11 to 24 atoms): 31 to 82 s each on 16 vCPUs (AMD EPYC).", "r²SCAN+rVV10 single point, with a search for lower electronic states, 8 runs (11 to 24 atoms): 54 to 165 s each on 16 vCPUs (AMD EPYC).", "optB88-vdW single point, with a search for lower electronic states, 8 runs (11 to 24 atoms): 8 to 19 s each on 16 vCPUs (AMD EPYC).", "RPBE single point, with a search for lower electronic states, 8 runs (11 to 24 atoms): 7 to 16 s each on 16 vCPUs (AMD EPYC)."]}